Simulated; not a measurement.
{"material": "I4₁md NbAs(001) on R-3c Ba₃W₂O₉(11-20)", "family": "metals on semiconductors and insulators", "design": {"substrate": "Ba3W2O9", "film": "NbAs", "fit": 1}, "method": "One abrupt interface between two stoichiometric slabs in vacuum, at 0 K, with the film strained to the substrate. The bulk runs that line the slabs up are on that build too, but HSE06's edges are from an earlier one, and keep the places that they have there against the middle of r²SCAN+rVV10's gap. Indices are on the axes of each space group's standard setting. Each crystal was relaxed beforehand in r²SCAN+rVV10 in VASP. The learned potential PET-MAD ranked its faces and endings, and with D3 chose the arrangement, and but for magnetic metals and some other magnets set the film's thinning and inner displacements and each slab's far face, which DFT holds as they are. On earlier builds of our DFT code (PAW, 480 eV, dipole correction), r²SCAN+rVV10 first relaxed up to 6 Å on each side of the interface, and the same atoms of each slab alone, for up to three pairs of endings. The reported pair is the one that then had the highest work of separation less the cost of its two cuts, which is the potential's less what the bare slabs gain in DFT. The (001) of NbAs is cut with its metal outermost. Wherever its bare slab's outer plane isn't yet wholly of As, the method starts that slab again with its outer bilayer slid and turned over, so that each Nb lies over an atom of As in the next bilayer, and each As over one of Nb. The film is then joined to the substrate again. PET-MAD, with D3, tries 48 placings of the two relaxed slabs as rigid bodies, and r²SCAN+rVV10 relaxes the best. That cell ends 1.15 J/m² below the first, so it's reported, and its positions from the learned potential are that placing's. In the reported joined cell, NbAs's outer plane is wholly of As. The other bare slab is the search's own, and may not be its lowest. Band edges are those of the unstrained bulk crystals in HSE06, plus any spin–orbit shift, lined up by the atoms' potentials in each slab's middle, and followed to the interface along any field there. The spin–orbit shifts of Ba₃W₂O₉ are from r²SCAN in VASP.", "check_against_measurements": {"summary": "The barriers were compared with published measurements on 249 pairs, whatever face was measured and with a pair's two barriers related by its measured gap, and were 0.45 eV off for electrons and 0.53 for holes (root mean square), with the largest misses on wide gaps. Their differences between two substrates under one metal beat predicting none, though for electrons only narrowly without the gaps of over 5 eV, but those between two metals on one substrate didn't: they were 0.44 eV off against 0.38, though 70% of those measured at 0.2 eV or more had the right sign. The works were compared with those of 62 pairs, mostly from liquid drops on ceramics or glass and then raised by 28% (the median by which the solid metals' calculated surface energies exceed their liquids' measured surface tensions), and were 0.76 J/m² too high on average, most of all on nitrides, SiC and diamond, and their differences were worse than predicting none (1.04 against 0.54 J/m²). The dipole is unchecked. Where two metals' barriers were calculated to differ by 0.65 eV or more, the measured difference was typically a third of that, so a ranking of metals is the calculation's, and may not hold in real contacts. The 25 electron barriers that were calculated at 0.6 eV or less, with 1.5 eV or more for holes, were 0.5 eV too low on average. About a fifth of the library was added after this comparison: most of its magnets, ordered alloys and semimetals, every crystal of over 24 atoms, and those with Pr, Nd or a noble gas. Eleven electron barriers with those metals, seven of them Cr's, were then 0.77 eV off, or 0.43 without Cr on BN, which was 2.2 eV too low. Three more were stopped unfinished.", "properties": {"electron barrier": {"bar": "missed, with an error in a change of substrate of 0.63 eV, against a bar of 0.40 and 1.31 for predicting no change", "least_change_taken_as_resolved": "0.65 eV"}, "hole barrier": {"bar": "missed, with an error in a change of substrate of 0.80 eV, against a bar of 0.40 and 1.71 for predicting no change", "least_change_taken_as_resolved": "0.8 eV"}}, "failed": {"a barrier's change between two metals on one substrate": "an error of 0.44 eV, against a bar of 0.40 and 0.38 for predicting no change", "work of separation": "an error in a change of 1.04 J/m², against a bar of 0.45 and 0.54 for predicting no change"}}, "known_limit": "Against measurements of liquid metals on crystals with a gap, this method's works of separation did worse than predicting no change. They are those of ideal, clean faces, and can be many times the measured ones, above all on diamond, SiC and nitrides.", "warnings": ["Only those faces of Ba₃W₂O₉ that have small cells were tried, so it may have one of lower energy.", "Nothing tests how far the two crystals would react in time, or whether this interface could be grown. Other faces, endings or oxygen contents can give very different values."], "caution": "Some of these results are doubtful; see the notes after them.", "substrate": {"formula": "Ba3W2O9", "space_group": "R-3c", "lattice_lengths_A": [10.1, 10.1, 13.839], "face": "(11-20)", "cells_in_the_ending": 1, "outer_planes_before_relaxing": "Ba₃O₃, O₆ at 0.9 Å, W₄ at 1.7 Å, O₆ at 2.5 Å", "on_the_relaxed_bare_face": "each element's outermost atom lies at a depth of 0.0 Å for O, 0.2 Å for Ba and 1.5 Å for W", "hse06_gap_eV": 4.92, "r2scan_rvv10_gap_without_spin_orbit_coupling_eV": 3.9, "spin_orbit_coupling_included": true, "bare_ionisation_energy_eV": 5.37, "bare_electron_affinity_eV": 0.45}, "film": {"formula": "NbAs", "space_group": "I4_1md", "lattice_lengths_A": [3.454, 3.454, 11.718], "face": "(001)", "cells_in_the_ending": 1, "outer_planes_before_relaxing": "Nb, As at 1.0 Å, Nb at 2.9 Å", "on_the_relaxed_bare_face": "each element's outermost atom lies at a depth of 0.0 Å for As and 1.0 Å for Nb", "note": "The lattice lengths are the unstrained crystal's, and the bare levels the strained film's.", "bare_work_function_eV": 4.42}, "fit": "7 cells of NbAs(001) on 1 of Ba₃W₂O₉(11-20), with [2-10] along [1-10-1], in 80.7 Å² and 168 atoms; the film is strained by +0.9% and −4.2% in the plane and +2.1% along its normal", "values": {"electron_barrier_eV": 3.46, "hole_barrier_eV": 1.46, "work_of_separation_J_per_m2": 0.39, "shortest_distance_across_A": 3.05, "interface_dipole_eV": 0.51}, "standard_errors": {}, "definitions": {"electron_barrier_eV": "The substrate's conduction edge less the Fermi level.", "hole_barrier_eV": "The Fermi level less the substrate's valence edge.", "work_of_separation_J_per_m2": "The energy to part the interface into two relaxed slabs, with the film still strained.", "shortest_distance_across_A": "The shortest distance between an atom of the substrate and one of the film.", "interface_dipole_eV": "How far joining raises the film's levels against the substrate's, from where a common vacuum level puts them."}, "search": ["the learned potential PET-MAD, with D3's dispersion, relaxed 32 placings, and has a work of separation of 1.57 J/m² for the first joined cell, against its own bare slabs", "Ba₃W₂O₉ ends, before relaxing and in one cell of its face, in Ba₃O₃, O₆ at 0.9 Å, W₄ at 1.7 Å, O₆ at 2.5 Å", "NbAs ends, before relaxing and in one cell of its face, in Nb, As at 1.0 Å, Nb at 2.9 Å"], "other_endings": [], "bonding": "shortest distance across 3.05 Å (As–O, the film's atom first); contacts within 1.17 times their covalent radii and 0.7 Å of both atoms' shortest: As–Ba 6.2 per nm² at 3.40–3.90 Å", "structure": {"cell_A": [[7.435, 0.0, 0.0], [1.151, 10.854, 0.0], [0.0, 0.0, 44.8]], "symbols": "Ba Ba Ba O O O O O O O O O W W W W O O O O O O O O O Ba Ba Ba Ba Ba Ba O O O O O O O O O W W W W O O O O O O O O O Ba Ba Ba Ba Ba Ba O O O O O O O O O W W W W O O O O O O O O O Ba Ba Ba Ba Ba Ba O O O O O O O O O W W W W O O O O O O O O O Ba Ba Ba As Nb As Nb As Nb As Nb As Nb As Nb As Nb As Nb As Nb As Nb As Nb As Nb As Nb As Nb As Nb As Nb As Nb As Nb As Nb As Nb As Nb As Nb As Nb As Nb As Nb As Nb As Nb As Nb", "substrate_atoms": 112, "positions_from_the_learned_potential_A": [[2.15, 2.72, 7.1], [7.84, 9.9, 7.08], [5.05, 6.38, 7.08], [7.26, 4.43, 6.92], [4.46, 1.0, 6.91], [2.72, 8.14, 7.02], [7.63, 7.28, 7.66], [5.26, 9.0, 7.67], [2.52, 5.45, 7.67], [2.93, 10.83, 7.68], [4.83, 3.54, 7.87], [6.9, 1.89, 7.86], [6.76, 3.84, 8.52], [1.82, 6.96, 8.4], [4.97, 1.58, 8.52], [3.63, 9.32, 8.4], [3.74, 7.34, 9.18], [1.71, 8.93, 9.18], [6.16, 5.36, 9.34], [5.58, 0.06, 9.34], [0.94, 3.58, 9.35], [3.36, 1.84, 9.35], [5.87, 2.71, 10.04], [1.37, 6.41, 10.07], [4.08, 9.87, 10.07], [0.67, 0.91, 10.21], [3.62, 4.52, 10.21], [6.44, 8.14, 10.24], [2.72, 8.14, 11.85], [7.32, 4.5, 11.9], [4.41, 0.92, 11.9], [7.84, 9.89, 11.92], [5.04, 6.39, 11.92], [2.15, 2.71, 12.09], [7.08, 1.84, 12.74], [4.65, 3.59, 12.74], [1.87, 0.07, 12.75], [2.42, 5.35, 12.75], [5.44, 8.93, 12.83], [7.44, 7.35, 12.83], [7.35, 9.29, 13.56], [1.24, 1.56, 13.56], [5.53, 6.99, 13.56], [3.06, 3.86, 13.56], [3.15, 1.92, 14.3], [1.15, 3.51, 14.3], [6.71, 10.78, 14.38], [6.17, 5.5, 14.38], [1.5, 9.02, 14.39], [3.94, 7.26, 14.39], [6.44, 8.14, 15.04], [0.75, 0.96, 15.2], [3.54, 4.46, 15.2], [1.27, 6.35, 15.23], [4.18, 9.93, 15.23], [5.86, 2.71, 15.28], [2.15, 2.71, 16.9], [7.89, 9.93, 16.95], [4.99, 6.35, 16.95], [7.26, 4.46, 16.97], [4.47, 0.96, 16.97], [2.72, 8.14, 17.14], [7.66, 7.26, 17.79], [5.22, 9.02, 17.79], [2.45, 5.5, 17.8], [2.99, 10.78, 17.8], [4.86, 3.51, 17.88], [6.87, 1.92, 17.88], [6.77, 3.86, 18.61], [1.81, 6.99, 18.61], [4.96, 1.56, 18.61], [3.63, 9.29, 18.61], [3.72, 7.35, 19.35], [1.72, 8.93, 19.35], [6.14, 5.35, 19.43], [5.59, 0.07, 19.43], [0.93, 3.59, 19.44], [3.36, 1.84, 19.44], [5.86, 2.71, 20.09], [1.33, 6.39, 20.25], [4.12, 9.89, 20.25], [0.69, 0.92, 20.28], [3.6, 4.5, 20.28], [6.44, 8.14, 20.33], [2.72, 8.14, 21.93], [7.33, 4.53, 21.96], [4.4, 0.9, 21.96], [7.79, 9.86, 22.11], [5.08, 6.41, 22.1], [2.14, 2.71, 22.14], [7.08, 1.84, 22.83], [4.64, 3.58, 22.82], [1.86, 0.05, 22.84], [2.43, 5.36, 22.84], [5.42, 8.93, 23.0], [7.45, 7.34, 22.99], [7.34, 9.32, 23.78], [1.25, 1.57, 23.66], [5.53, 6.95, 23.78], [3.03, 3.84, 23.66], [3.18, 1.88, 24.32], [1.11, 3.53, 24.32], [6.65, 10.82, 24.51], [6.22, 5.44, 24.51], [1.53, 9.0, 24.52], [3.9, 7.27, 24.52], [6.44, 8.13, 25.15], [0.75, 0.99, 25.26], [3.54, 4.42, 25.26], [1.33, 6.38, 25.1], [4.11, 9.89, 25.1], [5.86, 2.71, 25.07], [2.16, 8.12, 37.89], [7.39, 7.35, 36.9], [1.46, 6.57, 34.91], [8.08, 8.9, 33.9], [7.39, 7.35, 31.96], [2.16, 8.13, 30.96], [3.79, 3.47, 28.14], [4.61, 1.15, 29.17], [2.4, 0.37, 37.89], [1.34, 10.45, 36.9], [2.85, 9.68, 34.91], [0.89, 1.15, 33.9], [1.34, 10.45, 31.96], [2.4, 0.37, 30.96], [5.18, 6.58, 28.14], [7.39, 7.35, 29.17], [6.57, 9.67, 37.89], [4.37, 8.9, 36.9], [5.88, 8.13, 34.91], [5.06, 10.45, 33.9], [4.37, 8.9, 31.96], [6.57, 9.68, 30.96], [2.4, 0.37, 28.14], [2.98, 5.8, 29.17], [3.79, 3.47, 37.89], [1.58, 2.7, 36.9], [3.09, 1.92, 34.91], [2.28, 4.25, 33.9], [1.58, 2.7, 31.96], [3.79, 3.47, 30.96], [6.57, 9.68, 28.14], [4.37, 8.9, 29.17], [6.81, 1.92, 37.89], [4.61, 1.15, 36.9], [6.12, 0.37, 34.91], [5.3, 2.7, 33.9], [4.61, 1.15, 31.96], [6.81, 1.92, 30.96], [0.77, 5.02, 28.14], [1.34, 10.45, 29.17], [5.18, 6.57, 37.89], [2.98, 5.8, 36.9], [4.49, 5.02, 34.91], [3.67, 7.35, 33.9], [2.98, 5.8, 31.96], [5.18, 6.58, 30.96], [2.16, 8.13, 28.14], [1.58, 2.7, 29.17], [0.77, 5.02, 37.89], [6.0, 4.25, 36.9], [7.51, 3.47, 34.91], [6.69, 5.8, 33.9], [6.0, 4.25, 31.96], [0.77, 5.02, 30.96], [6.81, 1.92, 28.14], [6.0, 4.25, 29.17]], "relaxed_positions_A": [[2.15, 2.72, 7.1], [7.84, 9.9, 7.08], [5.05, 6.38, 7.08], [7.26, 4.43, 6.92], [4.46, 1.0, 6.91], [2.72, 8.14, 7.02], [7.63, 7.28, 7.66], [5.26, 9.0, 7.67], [2.52, 5.45, 7.67], [2.93, 10.83, 7.68], [4.83, 3.54, 7.87], [6.9, 1.89, 7.86], [6.76, 3.84, 8.52], [1.82, 6.96, 8.4], [4.97, 1.58, 8.52], [3.63, 9.32, 8.4], [3.74, 7.34, 9.18], [1.71, 8.93, 9.18], [6.16, 5.36, 9.34], [5.58, 0.06, 9.34], [0.94, 3.58, 9.35], [3.36, 1.84, 9.35], [5.87, 2.71, 10.04], [1.37, 6.41, 10.07], [4.08, 9.87, 10.07], [0.67, 0.91, 10.21], [3.62, 4.52, 10.21], [6.44, 8.14, 10.24], [2.72, 8.14, 11.85], [7.32, 4.5, 11.9], [4.41, 0.92, 11.9], [7.84, 9.89, 11.92], [5.04, 6.39, 11.92], [2.15, 2.71, 12.09], [7.08, 1.84, 12.74], [4.65, 3.59, 12.74], [1.87, 0.07, 12.75], [2.42, 5.35, 12.75], [5.44, 8.93, 12.83], [7.44, 7.35, 12.83], [7.35, 9.29, 13.56], [1.24, 1.56, 13.56], [5.53, 6.99, 13.56], [3.06, 3.86, 13.56], [3.15, 1.92, 14.3], [1.15, 3.51, 14.3], [6.71, 10.78, 14.38], [6.17, 5.5, 14.38], [1.5, 9.02, 14.39], [3.94, 7.26, 14.39], [6.44, 8.14, 15.04], [0.75, 0.96, 15.2], [3.54, 4.46, 15.2], [1.27, 6.35, 15.23], [4.18, 9.93, 15.23], [5.86, 2.71, 15.28], [2.15, 2.71, 16.9], [7.89, 9.93, 16.95], [4.99, 6.35, 16.95], [7.26, 4.46, 16.97], [4.47, 0.96, 16.97], [2.72, 8.14, 17.14], [7.66, 7.26, 17.79], [5.22, 9.02, 17.79], [2.45, 5.5, 17.8], [2.99, 10.78, 17.8], [4.86, 3.51, 17.88], [6.87, 1.92, 17.88], [6.77, 3.86, 18.61], [1.81, 6.99, 18.61], [4.96, 1.56, 18.61], [3.63, 9.29, 18.61], [3.72, 7.35, 19.35], [1.72, 8.93, 19.35], [6.14, 5.35, 19.43], [5.59, 0.07, 19.43], [0.93, 3.59, 19.44], [3.36, 1.84, 19.44], [5.86, 2.71, 20.09], [1.33, 6.39, 20.25], [4.12, 9.89, 20.25], [0.69, 0.92, 20.28], [3.6, 4.5, 20.28], [6.44, 8.14, 20.33], [2.72, 8.14, 21.93], [7.33, 4.53, 21.95], [4.4, 0.9, 21.96], [7.79, 9.87, 22.1], [5.08, 6.41, 22.1], [2.15, 2.72, 22.14], [7.09, 1.84, 22.82], [4.63, 3.59, 22.81], [1.86, 0.07, 22.83], [2.43, 5.37, 22.82], [5.43, 8.93, 22.99], [7.45, 7.35, 22.98], [7.34, 9.33, 23.77], [1.26, 1.58, 23.66], [5.54, 6.96, 23.77], [3.03, 3.85, 23.65], [3.17, 1.9, 24.32], [1.11, 3.54, 24.32], [6.65, 10.83, 24.5], [6.22, 5.45, 24.5], [1.53, 9.02, 24.5], [3.91, 7.27, 24.51], [6.44, 8.14, 25.15], [0.75, 0.99, 25.27], [3.53, 4.45, 25.26], [1.34, 6.4, 25.08], [4.11, 9.88, 25.09], [5.86, 2.74, 25.05], [2.16, 8.11, 37.89], [7.39, 7.34, 36.91], [1.46, 6.56, 34.92], [8.08, 8.89, 33.91], [7.39, 7.34, 31.96], [2.16, 8.12, 30.96], [3.8, 3.47, 28.13], [4.61, 1.14, 29.2], [2.4, 0.36, 37.89], [1.34, 10.44, 36.91], [2.85, 9.67, 34.92], [0.89, 1.14, 33.91], [1.34, 10.44, 31.96], [2.4, 0.36, 30.98], [5.18, 6.57, 28.11], [7.38, 7.35, 29.17], [6.57, 9.66, 37.89], [4.37, 8.89, 36.91], [5.88, 8.11, 34.92], [5.06, 10.44, 33.91], [4.36, 8.89, 31.96], [6.57, 9.67, 30.96], [2.39, 0.38, 28.19], [2.99, 5.78, 29.17], [3.79, 3.46, 37.89], [1.58, 2.69, 36.91], [3.09, 1.91, 34.92], [2.28, 4.24, 33.91], [1.59, 2.69, 31.96], [3.79, 3.46, 30.97], [6.56, 9.66, 28.12], [4.37, 8.87, 29.19], [6.81, 1.91, 37.89], [4.61, 1.14, 36.91], [6.12, 0.36, 34.92], [5.3, 2.69, 33.91], [4.6, 1.14, 31.97], [6.81, 1.92, 30.98], [0.76, 5.0, 28.17], [1.33, 10.43, 29.17], [5.18, 6.56, 37.89], [2.97, 5.79, 36.91], [4.49, 5.01, 34.92], [3.67, 7.34, 33.91], [2.98, 5.79, 31.96], [5.18, 6.56, 30.95], [2.17, 8.12, 28.13], [1.6, 2.69, 29.18], [0.77, 5.01, 37.89], [6.0, 4.24, 36.91], [7.51, 3.46, 34.92], [6.69, 5.79, 33.91], [6.0, 4.24, 31.96], [0.77, 5.01, 30.97], [6.83, 1.9, 28.2], [5.98, 4.25, 29.19]], "largest_force_eV_per_A": 0.023}, "notes_on_the_results": {"warnings": ["The joined cell has rearranged, moving an atom of Nb in NbAs by 2.1 Å, and another search could end elsewhere.", "Alone, the slab of NbAs has rearranged, moving an atom of Nb by 2.1 Å, much as in the joined cell. Its bare levels are that slab's, and the work is measured against it.", "The new slab is one more start, and not a search of the face's reconstructions, and the second joined cell is one more placing. A lower joined cell would have a higher work, and could have another line-up and dipole. The comparison with measurements had each search's own bare slabs and joined cell, so it doesn't test a work that is found this way."]}, "run_times": ["structure search with the learned potential PET-MAD and D3 (168 atoms): 518 s on 16 vCPUs (AMD EPYC).", "r²SCAN+rVV10 potentials and edges of a bulk crystal in our DFT code (28 atoms): 11 s on 16 vCPUs (Intel Xeon).", "HSE06 band edges of a bulk crystal in our DFT code (28 atoms): 9 s on 60 vCPUs (AMD EPYC).", "r²SCAN+rVV10 relaxation of a slab in our DFT code, 3 runs (56 to 168 atoms): 46 to 911 s each on 16 vCPUs (Intel Xeon).", "r²SCAN+rVV10 single point of a slab in our DFT code, 3 runs (56 to 168 atoms): 40 to 585 s each on 16 vCPUs (Intel Xeon).", "r²SCAN+rVV10 single point of a slab in our DFT code, 2 runs (168 atoms): 223 to 247 s each on 32 vCPUs (AMD EPYC).", "r²SCAN+rVV10 single point of a slab in our DFT code (112 atoms): 192 s on 16 vCPUs (Intel Xeon).", "r²SCAN+rVV10 single point of a slab in our DFT code, 2 runs (56 atoms): 41 to 79 s each on 8 vCPUs (AMD EPYC).", "potentials and band edges of a bulk crystal in our DFT code, in r²SCAN+rVV10 (28 atoms): 22 s on 16 vCPUs (Intel Xeon).", "r²SCAN+rVV10 relaxation of a slab in our DFT code (56 atoms): 89 s on 8 vCPUs (AMD EPYC).", "search of a film's placings with the learned potential PET-MAD and D3 (168 atoms): 54 s on 16 vCPUs (Intel Xeon).", "r²SCAN+rVV10 relaxation of a slab in our DFT code (168 atoms): 254 s on 16 vCPUs (AMD EPYC).", "HSE06 band edges of Ba₃W₂O₉, at listed points and over the zone, in our DFT code (28 atoms): 28 s on 16 vCPUs (AMD EPYC)."]}